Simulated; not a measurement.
{"formula": "Sr8P5Te", "space_group": "I-4", "property": "plasma frequency and Fermi velocity", "method": {"name": "r²SCAN+rVV10", "program": "The DFT code and BoltzTraP2 26.3.1", "known_error": "In our tests on 28 metals, its plasma frequencies missed the measured ones by 13% in the median and were mostly too high, most of all in the magnets Fe and FeSn, at 1.7 and 2.6 times the measured."}, "notes": ["BoltzTraP2 interpolated the bands from 192 irreducible k-points. The sums over the Fermi surface are at 300 K, without spin–orbit coupling. The plasma frequency is Drude's, unscreened. All electrons are taken to have one mean free path λ, which isn't calculated. Correlations that make electrons heavier are left out."], "values": {"plasma_frequency_eV": 1.45, "rms_fermi_velocity_1e5_m_per_s": 2.01, "resistivity_times_mean_free_path_1e-16_ohm_m2": 51.5, "lowest_plasma_frequency_eV": 1.44, "highest_plasma_frequency_eV": 1.48, "resistivity_times_mean_free_path_along_best_axis_1e-16_ohm_m2": 49.2, "resistivity_times_mean_free_path_along_worst_axis_1e-16_ohm_m2": 52.7}, "structure": {"cell": {"a": 9.361, "c": 9.281}, "sites": [["Sr", "8g", 0.0673, 0.3131, 0.9369], ["Sr", "8g", 0.0738, 0.1687, 0.3093], ["P", "2a", 0, 0, 0], ["P", "8g", 0.128, 0.2483, 0.623], ["Te", "2c", 0, 0.5, 0.25]], "relaxed_in": "r²SCAN+rVV10", "starting_structure": "a guess, made by putting other elements into another crystal's structure, and relaxing or resizing it with learned potentials"}, "ground_state": {"method": "r²SCAN+rVV10", "program": "dft", "energy_above_hull_meV_per_atom": 16, "magnetic_order": "none"}, "notes_on_the_results": {"notes": ["The plasma frequency is 1.44 eV in the ab plane and 1.48 along c, with a root mean square of 1.45. On their own k-mesh, these sums have 0.58 states per eV and atom at the Fermi level.", "The resistivity times λ is 52.7 × 10⁻¹⁶ Ω m² in the ab plane and 49.2 along c, with a harmonic mean of 51.5.", "The remaining notes are on the crystal's structure and ground state.", "The ground state's Fermi level lies about 0.3 eV below a gap of about 2.0 eV, with 1 hole between them for every 14 atoms."]}, "run_times": {"this_property": ["r²SCAN+rVV10 single point with band energies, 5 runs (14 atoms, 108 k-points): from 13 s (bands at 32 k-points) to 51 s (bands at 320 k-points) on 16 vCPUs (AMD EPYC), summing to 2.7 min.", "BoltzTraP2, band interpolation and Boltzmann transport, 3 runs (14 atoms, 6 bands): from 2 s (32 irreducible k-points) to 2 s (192 irreducible k-points) on 4 vCPUs (Intel Xeon), summing to 6 s.", "Together these used 44 vCPU-minutes."]}}